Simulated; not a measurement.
{"property": "cleavage with guests", "host": "Al", "host_structure": "fcc", "plane": "(1 1 1)", "guest": "V on Al sites", "coverage": "3.63 per nm², which is 1 in 4 of the plane's own cells", "series": ["The cleavage of fcc Al on (1 1 1), with guests on Al sites, 1 in 4 cells", "The cleavage of fcc Al on (1 1 1), with V on Al sites"], "definition": "The guests lie in an ordered sheet at the cut. The work of separation is the energy to part the crystal at a cut, per unit area, and so is the sum of the two new faces' energies. The rigid one moves the two sides apart with no atom relaxed, and the traction is its slope with the opening. The relaxed work's change for each guest is the guest's energy on the new face less that in the crystal, which is the segregation energy in Rice and Wang's theory of embrittlement. A negative one weakens the crystal. The number of guests is fixed, as in a fast fracture, and every cell is neutral. The relaxed work takes them from their lowest form in the crystal to their lowest on a face, and the rigid one parts the crystal as it has relaxed around them. The rigid values are those of one cut. The cut one layer further along, or one that leaves the guests on the other half, can be weaker. Other defects of the same atoms in the crystal, such as an interstitial guest beside a vacancy, weren't searched, and may be lower. The z axis is the plane's normal, so a slab's upper face is (1 1 1).", "method": "r²SCAN in VASP 6.6.1 (a patched build), on 28 sites that are 16.1 Å thick, in a cell of 5.64 × 5.64 Å at 60°, with about 12.5 Å of vacuum once they're apart. The learned potential PET-MAD ranked the plane's cuts, of which r²SCAN's lowest was taken, and searched the clean faces for a reconstruction in this cell. It then relaxed the guest from the faces' outermost Al sites, and from each sort of Al site in the crystal, in 22 relaxations. r²SCAN relaxed the lowest forms, and every value and structure here is DFT's. In the crystal the plane's lattice and the cell's lean were held, and its height relaxed on the coarser mesh, so the traction at no opening isn't quite zero. The guest started from 6 and 2 μB, which VASP spreads over all its valence electrons, so that its d shell gets under half. Proposed forms in which a layer peels off, or a whole dense plane of a clean face slides onto other sites, were left out, since in a metastable crystal they begin another phase. The slab's middle, with 4 of its atoms, was held as in the crystal. The rest was relaxed on 48 k-points, and the energy is on 121 k-points, with Methfessel–Paxton smearing of 0.4 eV and, where its faces differ, a dipole correction. A relaxation had that only if the slab has a gap and its two vacuum levels differ by over 1 eV. The closed cell has the same points in the plane, and its cut was opened by lengthening its third vector, with fewer points along that as it opens, which can move the curve's tail by up to 3% of the work. All values are from plane waves to 600 eV and the PAW datasets Al and V_sv_GW. Stresses were corrected for the basis's Pulay stress. The clean cells were run without spin. PBEsol, RPBE and r²SCAN+rVV10 repeated the key energies, and the traction at r²SCAN's peak, as single points on its structures, strained to their own lattices, but for r²SCAN+rVV10, which is on r²SCAN's. The other functionals had the starting moments of r²SCAN's magnetic states, and tried no others. Bader's charges are from critic2. Neighbours are listed out to 3.44 Å, or to 1.22 times the nearest one's distance if that is more, and gaps are those on the k-mesh. There is no spin–orbit coupling, zero-point motion or temperature.", "known_errors": "On the cases calculated so far, the main method missed its check against published measurements, most of them taken from abstracts or at second hand: against solutes' measured enthalpies of segregation to elements' surfaces, the sign was right in 63 of 69. The size was off by 85% (0.33 eV) at the median of 30, and typically 1.7 times the measured one, and the order was right in 87% of the pairs whose measurements differ by over 30%. In a few tests, a finer k-mesh, a thicker slab or single points in a second code, our DFT code, moved a guest's change in the relaxed work by about 0.01 eV, or under 1% of its cell's work. A harder search of 9 random cases moved none by over 0.01 eV. Those forms are included, but a face, or a guest on a site, may have a lower one too. The changes in the rigid work and the traction depend far more on the guest's form, and on how it lies to the cut: with N in AlN, two equally low forms give the first as 0.0 and −1.0 eV. ", "doubts": ["Some of these results are doubtful; see the notes after them."], "change_in_the_relaxed_work_eV_per_guest": {"r2SCAN": 0.35, "PBEsol": 0.51, "RPBE": 0.4, "r2SCAN+rVV10": 0.37}, "agreement_on_that_change": "The methods agree on the sign. They span 0.16 eV, or 39% of their mean size.", "change_in_the_relaxed_work_percent": {"r2SCAN": 10.8, "PBEsol": 15.1, "RPBE": 14.7, "r2SCAN+rVV10": 9.9}, "change_in_the_rigid_work_eV_per_guest": {"r2SCAN": 0.4, "PBEsol": 0.61, "RPBE": 0.46, "r2SCAN+rVV10": 0.42}, "change_in_the_peak_traction_percent": {"r2SCAN": 12.0, "PBEsol": 22.6, "RPBE": 18.2, "r2SCAN+rVV10": 12.3}, "agreement_on_the_traction's_change": "The methods agree on the sign. They span 10.6 percentage points, or 65% of their mean size.", "relaxed_work_of_separation_J_per_m2": {"with_guests": {"r2SCAN": 2.09, "PBEsol": 2.25, "RPBE": 1.736, "r2SCAN+rVV10": 2.42}, "clean": {"r2SCAN": 1.89, "PBEsol": 1.954, "RPBE": 1.514, "r2SCAN+rVV10": 2.2}}, "peak_traction_GPa": {"with_guests": {"r2SCAN": 15.2, "PBEsol": 14.9, "RPBE": 12.8, "r2SCAN+rVV10": 15.7}, "clean": {"r2SCAN": 13.6, "PBEsol": 12.1, "RPBE": 10.8, "r2SCAN+rVV10": 14.0}}, "cut": {"bonds_broken_in_the_cell": "12 Al–Al of 2.82 Å", "outermost_atoms": "4 Al on both faces", "gap_between_its_atomic_planes_ang": 2.3}, "perfect_crystal_r2SCAN": {"space_group": "Fm-3m (225)", "conventional_cell_to_which_the_indices_refer": {"a_ang": 3.988}, "atoms": [{"element": "Al", "neighbours_ang": "12 Al at 2.820", "bader_charge_e": 0.0}]}, "guest_in_the_crystal_r2SCAN": {"distance_from_the_cut's_middle_ang": 1.13, "neighbours_ang": "6 Al at 2.782, 6 Al at 2.820", "bader_charge_e": 0.34, "moment_muB": 1.54, "expansion_along_the_normal_on_the_coarser_mesh_ang": -0.06, "that_on_the_finer_mesh_estimated_from_its_remaining_stress_ang": -0.01, "starts_on_the_coarser_mesh": [{"start": "one of the search's, from 6 μB on the guest", "ended": "as the one given"}, {"start": "one of the search's, from 2 μB on the guest", "energy_eV": 0.0}], "structure": {"cell_ang": [[5.64, 0.0, 0.0], [2.82, 4.884, 0.0], [-2.82, -1.628, 16.056]], "atoms_ang": ["Al 1.410 0.814 1.170", "Al 2.824 1.630 3.428", "Al 4.230 2.442 5.720", "Al 5.639 3.256 8.032", "Al 7.050 4.070 10.324", "Al 8.467 4.889 12.647", "Al 2.827 3.252 1.115", "Al 4.230 4.066 3.428", "Al 5.639 4.885 5.730", "Al 7.050 5.699 8.032", "Al 8.464 6.511 10.334", "Al 9.870 7.318 12.647", "Al 11.280 8.141 14.909", "Al 4.230 0.822 1.115", "Al 5.637 1.630 3.428", "Al 7.050 2.441 5.730", "Al 8.461 3.256 8.032", "Al 9.870 4.074 10.334", "Al 11.273 4.889 12.647", "Al 12.690 5.699 14.909", "Al 5.633 3.252 1.115", "Al 7.050 4.070 3.438", "Al 8.461 4.885 5.730", "Al 9.870 5.699 8.042", "Al 11.277 6.511 10.334", "Al 12.690 7.327 12.593", "Al 14.100 8.141 14.909", "V 9.870 5.699 14.909"]}}, "guest_on_a_face_r2SCAN": {"face": "upper", "height_over_the_host's_outermost_atom_ang": -0.16, "neighbours_ang": "3 Al at 2.709, 6 Al at 2.825", "bader_charge_e": 0.36, "moment_muB": 1.84, "work_function_eV": {"upper_face": 4.14, "lower_face": 4.07}, "moment_muB_per_cell": 2.14, "starts_on_the_coarser_mesh": [{"start": "one of the search's, from 6 μB on the guest", "ended": "as the one given"}, {"start": "one of the search's, from 2 μB on the guest", "energy_eV": 0.0}], "structure": {"cell_ang": [[5.64, 0.0, 0.0], [2.82, 4.884, 0.0], [0.0, 0.0, 26.3]], "atoms_ang": ["Al 1.407 0.812 6.212", "Al 2.818 1.626 8.531", "Al 4.228 2.440 10.834", "Al 5.638 3.254 13.158", "Al 7.048 4.068 15.469", "Al 8.461 4.884 17.766", "Al 2.820 3.253 6.207", "Al 4.228 4.067 8.531", "Al 5.635 4.884 10.838", "Al 7.048 5.696 13.158", "Al 8.462 6.508 15.460", "Al 9.868 7.321 17.766", "Al 11.291 8.131 20.096", "Al 4.228 0.814 6.207", "Al 5.637 1.626 8.531", "Al 7.048 2.437 10.838", "Al 8.458 3.254 13.158", "Al 9.868 4.074 15.460", "Al 11.274 4.884 17.766", "Al 12.688 5.712 20.096", "Al 5.635 3.253 6.207", "Al 7.048 4.068 8.531", "Al 8.460 4.884 10.838", "Al 9.868 5.696 13.158", "Al 11.273 6.508 15.460", "Al 12.688 7.324 17.735", "Al 14.084 8.131 20.096", "V 9.868 5.696 19.934"]}}, "clean_slab_r2SCAN": {"work_function_eV": 4.08, "largest_move_from_the_crystal's_sites_ang": 0.04}, "rigid_opening_with_guests_r2SCAN": {"columns": ["opening_ang", "energy_J_per_m2", "traction_GPa", "largest_moment_muB"], "rows": ["0 | 0.0 | -0.63 | 1.54", "0.25 | 0.167 | 12.0 | 1.64", "0.45 | 0.446 | 15.1 | 1.71", "0.51 | 0.537 | 15.2 | 1.73", "0.65 | 0.748 | 14.6 | 1.77", "0.9 | 1.081 | 11.9 | 1.82", "1.4 | 1.542 | 6.84 | 1.88", "2.2 | 1.899 | 2.73 | 1.91", "apart | 2.124 | – | 1.91"]}, "rigid_opening_clean_r2SCAN": {"columns": ["opening_ang", "energy_J_per_m2", "traction_GPa"], "rows": ["0 | 0.0 | 0.33", "0.25 | 0.172 | 11.3", "0.45 | 0.427 | 13.6", "0.65 | 0.695 | 12.9", "0.9 | 0.986 | 10.3", "1.4 | 1.387 | 5.84", "2.2 | 1.692 | 2.41", "apart | 1.893 | –"]}, "notes_on_the_results": {"doubts": ["From either of two starts, a single point for PBEsol's value kept under half the moments of the state that it repeats, so it may be another magnetic state's."]}, "run_times": ["r²SCAN relaxation of the crystal, in VASP (1 atoms): 97 s on 16 vCPUs (AMD EPYC).", "a search of cuts and their faces on the learned potential PET-MAD (7 atoms): 77 s on 16 vCPUs (AMD EPYC).", "r²SCAN relaxation of a slab, in VASP (7 atoms): 46 s on 16 vCPUs (AMD EPYC).", "r²SCAN relaxation of a slab, from a shake, in VASP (7 atoms): 198 s on 16 vCPUs (AMD EPYC).", "a search of faces in a wider cell on the learned potential PET-MAD (28 atoms): 206 s on 16 vCPUs (AMD EPYC).", "r²SCAN relaxation of a slab, in VASP, 3 runs (28 atoms): 111 to 1,196 s each on 32 vCPUs (AMD EPYC).", "r²SCAN relaxation of a slab, from a shake, in VASP (28 atoms): 769 s on 32 vCPUs (AMD EPYC).", "a search of a guest's sites on the learned potential PET-MAD (28 atoms): 65 s on 16 vCPUs (AMD EPYC).", "r²SCAN single point of the closed cell, in VASP, 3 runs (28 atoms): 97 to 713 s each on 32 vCPUs (AMD EPYC, Intel Xeon).", "r²SCAN single point of a slab, in VASP, 4 runs (28 atoms): 180 to 607 s each on 32 vCPUs (AMD EPYC, Intel Xeon).", "r²SCAN single point of a partly opened cut, in VASP, 13 runs (28 atoms): 197 to 878 s each on 32 vCPUs (AMD EPYC, Intel Xeon).", "PBEsol relaxation of the crystal, in VASP (1 atoms): 20 s on 16 vCPUs (AMD EPYC).", "PBEsol single point of the closed cell, in VASP, 3 runs (28 atoms): 165 to 648 s each on 32 vCPUs (AMD EPYC, Intel Xeon).", "PBEsol single point of a slab, in VASP, 5 runs (28 atoms): 73 to 525 s each on 32 vCPUs (AMD EPYC, Intel Xeon).", "PBEsol single point of a partly opened cut, in VASP, 3 runs (28 atoms): 100 to 590 s each on 32 vCPUs (AMD EPYC).", "RPBE relaxation of the crystal, in VASP (1 atoms): 23 s on 16 vCPUs (AMD EPYC).", "RPBE single point of the closed cell, in VASP, 2 runs (28 atoms): 101 to 434 s each on 32 vCPUs (AMD EPYC).", "RPBE single point of a slab, in VASP, 4 runs (28 atoms): 60 to 456 s each on 32 vCPUs (AMD EPYC).", "RPBE single point of a partly opened cut, in VASP, 2 runs (28 atoms): 137 to 434 s each on 32 vCPUs (AMD EPYC).", "r²SCAN+rVV10 single point of the closed cell, in VASP, 2 runs (28 atoms): 144 to 698 s each on 32 vCPUs (AMD EPYC, Intel Xeon).", "r²SCAN+rVV10 single point of a slab, in VASP, 4 runs (28 atoms): 183 to 784 s each on 32 vCPUs (AMD EPYC).", "r²SCAN+rVV10 single point of a partly opened cut, in VASP, 2 runs (28 atoms): 382 to 919 s each on 32 vCPUs (AMD EPYC).", "r²SCAN relaxation of the crystal with its guest, in VASP, 3 runs (28 atoms): 487 to 772 s each on 32 vCPUs (AMD EPYC, Intel Xeon)."]}